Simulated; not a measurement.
{"property": "nucleation of a metal on a surface: a small cluster, flat against heaped", "metal": "Ru", "atoms": 2, "substrate": "bare α-MoO₃(010)", "series": ["Ru clusters on bare α-MoO₃(010), by the number of atoms", "Clusters of 2 atoms on bare α-MoO₃(010), by the metal", "Clusters of 2 Ru atoms, by the substrate"], "slab": "The slab was cut from the bulk crystal, with one double layer of octahedra, of which the lower Mo and two in three of their O are held. Its cell has 72 atoms. The face's indices are those of the setting Pbnm. The slab is one sheet. A metal can give electrons to this oxide's low empty band. Its energies would then depend more on the cell, the k-mesh and any self-trapping, which weren't tested here.", "method": "Plane-wave PAW DFT, with a dipole correction, a 2×2 k-mesh shifted off Γ and 0.03 eV of Gaussian smearing, from which the energies are extrapolated to none. r²SCAN+rVV10 (cutoff 570 eV) chose the structures. PBEsol (510 eV) and rev-vdW-DF2 (510 eV) relaxed those again wherever they give a value, with no wider search. All are on r²SCAN+rVV10's lattice. HSE06+D3(BJ) (510 eV) gives single points on r²SCAN+rVV10's structures. In the DFT code each final energy had a search for lower electronic states with collinear spins, which doesn't try every magnetic order. There is no spin–orbit, zero-point or thermal term, and no vibrations were calculated. The free atom is in each method's lowest state, which needn't be the real atom's.", "search": "The learned potentials PET-MAD-S v1.6.0 and PET-OMat-S v1.0.0 (with D3) and a third one relaxed 350 random, grown and altered starts, and any that split or came within 4.3 Å of its periodic image was dropped. r²SCAN+rVV10 at 450 eV on a 1×1 k-mesh shifted off Γ began to relax 11 of their low structures, and went on with 6, of which 3 had the full settings. A potential also chose some of the relaxations' steps, but every structure here ends on DFT's own forces (at most 0.06 eV/Å, or 0.08 in the other relaxed methods).", "definitions": "A cluster is heaped if an atom sits on top of others, or stands over 1.2 Å above one and clearly further from the slab, so an upright one counts. Any other is called flat, and can be tilted, puckered or even three-dimensional. Either may be a saddle. One under which a bond of the slab has parted counts apart, as reacted. Reactions, alloying and defects weren't searched for. But for their difference, the energies are of the lower of flat and heaped, and a positive binding is a gain.", "known_errors": "This method missed our own marks against measurements. In r²SCAN+rVV10, dimers' binding on metals had a median error of 47% (0.09 eV; always guessing the measured median gives 34%), too strong in 6 of 14, with the right sign in 10 of 11 changes over 0.1 eV. Lone atoms' binding, nearly all on metals, had a median error of 26% (0.53 eV; always guessing the measured median gives 15%), too strong in 21 of 26, with the right sign in 48 of 62 changes over 0.1 eV. Whether the flat cluster of six is the lower gave the observed wetting in 50 of 59 pairs, and wrongly said 'wets' in 9 and 'does not wet' in 0, while guessing that metals alone are wetted gets 50. No nitride, silica or passivated face was among these. A search of twice the effort from another seed, on 25 random pairs of this sort, ended over 0.1 eV lower for 8 of 129 structures and as much higher for 1 (by at most 1.2 eV, or 11% of that one's binding against free atoms). It found 6 forms that the first hadn't, and missed 3. With a denser mesh (and a metal one layer thicker) or a wider sheet, the binding per atom of 12 clusters of four against free atoms moved by at most 0.09 eV (2%). Heaped less flat moved by at most 0.11 eV (10% of its mean size), but for one case whose new search missed the lowest heap, by 2.0 eV.", "doubts": ["Some of these results are doubtful; see the notes after them."], "note": "Its heaped form reaches 2.1 Å deeper than the flat one, into the surface or a hollow of it, and so isn't a mound on top.", "energies_eV": {"heaped less flat, for the whole cluster (positive if flat is lower)": {"r²SCAN+rVV10": 0.23, "PBEsol": 0.27, "rev-vdW-DF2": 0.49, "HSE06+D3(BJ)": 0.06}, "binding per atom, against lone adatoms": {"r²SCAN+rVV10": 0.56, "PBEsol": 0.75, "rev-vdW-DF2": 0.75, "HSE06+D3(BJ)": 0.37}, "binding of the last atom, against a lone adatom": {"r²SCAN+rVV10": 1.12, "PBEsol": 1.5, "rev-vdW-DF2": 1.51, "HSE06+D3(BJ)": 0.75}, "energy per atom over the bulk metal": {"r²SCAN+rVV10": 2.32, "PBEsol": 2.25, "rev-vdW-DF2": 2.21}, "binding per atom, against free atoms": {"r²SCAN+rVV10": 4.35, "PBEsol": 5.52, "rev-vdW-DF2": 4.95, "HSE06+D3(BJ)": 3.59}}, "agreement_on_the_sign": {"heaped less flat, for the whole cluster (positive if flat is lower)": "all 4 methods agree", "binding per atom, against lone adatoms": "all 4 methods agree"}, "structures_in_r²SCAN+rVV10": {"surface_cell_ang": [[11.04, 0.0], [0.0, 11.71]], "flat": {"shape": "a line", "raised_atoms": 0, "distances_between_neighbours_ang": [2.25], "each_atom's_nearest_in_the_slab_ang": ["O 1.95, O 1.95", "O 1.95, O 1.95"], "heights_over_the_clean_slab's_highest_atom_but_H_ang": [0.12, 0.08], "largest_move_of_a_slab_atom_but_H_ang": 0.3, "bader_charge_e": 1.39, "atoms'_Hirshfeld_moments_muB": [0.0, 0.0], "moment_of_the_cell_muB": 0.0, "highest_filled_and_lowest_empty_level_on_the_mesh_from_the_vacuum_eV": [-6.41, -5.77], "binding_within_the_cluster_lifted_off_and_frozen_eV": 2.82, "binding_of_that_frozen_cluster_to_the_slab_eV": 5.88, "distance_to_its_periodic_image_ang": 9.5, "atoms_from_its_middle_ang": ["Ru 0.00 -1.13 0.02", "Ru 0.00 1.13 -0.02"], "nearest_slab_atoms_ang": ["O -1.87 1.67 0.02", "O 1.87 1.67 0.02", "O -1.87 -1.69 0.01", "O 1.87 -1.69 0.01", "Mo 1.77 -1.75 -1.81", "Mo -1.77 -1.75 -1.81", "Mo -1.76 2.05 -1.77", "Mo 1.76 2.05 -1.77", "O 0.00 1.88 -2.58", "O 0.00 -2.14 -2.50", "O -1.83 -0.07 -2.21", "O 1.83 -0.07 -2.21"]}, "heaped": {"shape": "a line", "raised_atoms": 1, "distances_between_neighbours_ang": [2.59], "each_atom's_nearest_in_the_slab_ang": ["O 2.00, O 2.00, O 2.00, O 2.05", "O 1.95, O 1.97, O 1.97"], "heights_over_the_clean_slab's_highest_atom_but_H_ang": [-2.04, -0.01], "largest_move_of_a_slab_atom_but_H_ang": 0.51, "bader_charge_e": 1.91, "atoms'_Hirshfeld_moments_muB": [0.0, 0.0], "moment_of_the_cell_muB": 0.0, "highest_filled_and_lowest_empty_level_on_the_mesh_from_the_vacuum_eV": [-6.17, -5.96], "binding_within_the_cluster_lifted_off_and_frozen_eV": 2.16, "binding_of_that_frozen_cluster_to_the_slab_eV": 6.31, "distance_to_its_periodic_image_ang": 9.6, "atoms_from_its_middle_ang": ["Ru 0.80 0.03 -1.01", "Ru -0.80 -0.03 1.01"], "nearest_slab_atoms_ang": ["O -1.18 0.23 -0.89", "O -0.90 1.93 0.95", "O -0.70 -2.00 1.14", "O 2.80 0.12 -0.93", "O 1.07 -1.95 -1.16", "O 0.96 2.08 -1.15", "O 1.01 0.06 -3.32", "Mo -0.87 -1.76 -0.65", "Mo 2.90 2.12 -0.51", "Mo 2.96 -2.01 -0.52", "Mo -0.94 2.47 -0.75", "Mo 1.01 1.79 -3.54", "O -0.82 -1.81 -2.96", "O -0.83 2.10 -2.90", "Mo 1.01 -2.11 -3.54"]}}, "states_in_HSE06+D3(BJ)": {"flat": {"moment_of_the_cell_muB": 0.0, "highest_filled_and_lowest_empty_level_on_the_mesh_from_the_vacuum_eV": [-6.98, -5.54]}, "heaped": {"moment_of_the_cell_muB": 0.0, "highest_filled_and_lowest_empty_level_on_the_mesh_from_the_vacuum_eV": [-6.47, -5.77]}, "clean slab": {"band_edges_from_the_vacuum_on_a_2x2_mesh_through_Gamma_eV": [-9.62, -6.35]}, "D3's_part_of_heaped_less_flat_which_can_jump_with_coordination_eV": 0.18}, "lone_adatom": {"binding_against_the_free_atom_eV": {"r²SCAN+rVV10": 3.79, "PBEsol": 4.77, "rev-vdW-DF2": 4.2, "HSE06+D3(BJ)": 3.22}, "in_r²SCAN+rVV10": {"each_atom's_nearest_in_the_slab_ang": ["O 1.91, O 1.93, O 2.02"], "heights_over_the_clean_slab's_highest_atom_but_H_ang": [-0.03], "largest_move_of_a_slab_atom_but_H_ang": 0.37, "bader_charge_e": 0.99, "atoms'_Hirshfeld_moments_muB": [0.9], "moment_of_the_cell_muB": 0.0, "highest_filled_and_lowest_empty_level_on_the_mesh_from_the_vacuum_eV": [-6.41, -6.05]}}, "free_atom's_unpaired_electrons": {"r²SCAN+rVV10": 4.0, "PBEsol": 4.0, "rev-vdW-DF2": 4.0, "HSE06+D3(BJ)": 4.0}, "bulk_metal_cohesive_energy_eV": {"r²SCAN+rVV10": 6.67, "PBEsol": 7.77, "rev-vdW-DF2": 7.16}, "clean_slab_in_r²SCAN+rVV10": {"band_edges_from_the_vacuum_on_a_2x2_mesh_through_Gamma_eV": [-8.91, -6.58]}, "notes_on_the_results": {"doubts": ["Under the heaped cluster, a slab atom over 4.5 Å away moved by 0.4 Å, so its energy may include a change of the surface itself.", "An atom of the heaped cluster lies 2.0 Å below the slab's highest atom but H, and so in the surface or a hollow of it.", "The program questioned the state or energy of the lone adatom in HSE06+D3(BJ) (dispersion_reference_change), the flat cluster in HSE06+D3(BJ) (dispersion_reference_change), the heaped cluster in HSE06+D3(BJ) (dispersion_reference_change) and the clean slab in HSE06+D3(BJ) (dispersion_reference_change)."]}, "run_times": ["relaxations with a learned potential, and not DFT, 6 runs (73 to 74 atoms): 1 to 16 s each on one shared H100.", "search for a cluster's structures on the learned potential PET-MAD-S v1.6.0, 2 runs (73 to 74 atoms): 326 to 827 s each on 8 vCPUs (AMD EPYC).", "search for a cluster's structures on the learned potential PET-OMat-S v1.0.0, 2 runs (73 to 74 atoms): 456 to 815 s each on 8 vCPUs (AMD EPYC).", "r²SCAN+rVV10 points of a first look at a cluster, in the DFT code, 11 runs (73 to 74 atoms): 172 to 543 s each on 8 vCPUs (AMD EPYC 9755).", "r²SCAN+rVV10 points of a first look at a cluster (first steps chosen on PET-MAD-S v1.6.0, corrected to them), in the DFT code, 5 runs (73 to 74 atoms): 497 to 905 s each on 8 vCPUs (AMD EPYC 9755, Intel Xeon).", "r²SCAN+rVV10 points of a first look at a cluster (first steps chosen on PET-OMat-S v1.0.0, corrected to them), in the DFT code, 3 runs (73 to 74 atoms): 384 to 443 s each on 8 vCPUs (AMD EPYC 9755, Intel Xeon).", "r²SCAN+rVV10 points that relax a cluster (first steps chosen on PET-OMat-S v1.0.0, corrected to them), in the DFT code, 2 runs (74 atoms): 118 to 764 s each on 8 vCPUs (AMD EPYC).", "r²SCAN+rVV10 points that relax a cluster, in the DFT code, 4 runs (73 to 74 atoms): 182 to 761 s each on 8 vCPUs (AMD EPYC 9755, Intel Xeon).", "r²SCAN+rVV10 points that relax a cluster (first steps chosen on PET-MAD-S v1.6.0, corrected to them), in the DFT code, 4 runs (73 to 74 atoms): 285 to 733 s each on 8 vCPUs (AMD EPYC, AMD EPYC 9755).", "r²SCAN+rVV10 points that relax a cluster, with the search for lower states (first steps chosen on PET-OMat-S v1.0.0, corrected to them), in the DFT code (74 atoms): 393 s on 16 vCPUs (AMD EPYC).", "r²SCAN+rVV10 points that relax a cluster, with the search for lower states (first steps chosen on PET-MAD-S v1.6.0, corrected to them), in the DFT code, 2 runs (73 to 74 atoms): 832 to 2,155 s each on 16 vCPUs (Intel Xeon, Intel Xeon 6975P-C).", "r²SCAN+rVV10 points that relax a cluster, with the search for lower states, in the DFT code, 2 runs (73 to 74 atoms): 772 to 974 s each on 16 vCPUs (AMD EPYC 9755, Intel Xeon 6975P-C).", "PBEsol points that relax a cluster, with the search for lower states (first steps chosen on PET-OMat-S v1.0.0, corrected to them), in the DFT code (74 atoms): 300 s on 16 vCPUs (Intel Xeon).", "rev-vdW-DF2 points that relax a cluster, with the search for lower states (first steps chosen on PET-OMat-S v1.0.0, corrected to them), in the DFT code (74 atoms): 216 s on 16 vCPUs (AMD EPYC).", "HSE06+D3(BJ) single point of a cluster on its slab, with the search for lower states, in the DFT code, 3 runs (73 to 74 atoms): 1,700 to 3,939 s each on 32 vCPUs (AMD EPYC, AMD EPYC 9755).", "r²SCAN+rVV10 single points of a cluster lifted off its slab, with the search for lower states, in the DFT code, 2 runs (2 atoms): 208 to 422 s each on 8 vCPUs (Intel Xeon).", "PBEsol points that relax a cluster, with the search for lower states, in the DFT code, 2 runs (73 to 74 atoms): 227 to 467 s each on 16 vCPUs (AMD EPYC, Intel Xeon).", "rev-vdW-DF2 points that relax a cluster, with the search for lower states, in the DFT code, 2 runs (73 to 74 atoms): 223 to 243 s each on 16 vCPUs (AMD EPYC).", "r²SCAN+rVV10 relaxation of a clean slab (72 atoms): 167 s on 16 vCPUs (AMD EPYC).", "test of whether clusters break a slab's bonds, on the learned potential PET-MAD-S v1.6.0 (76 atoms): 140 s on 4 vCPUs (Intel Xeon).", "test of whether clusters break a slab's bonds, on the learned potential PET-OMat-S v1.0.0 (76 atoms): 199 s on 4 vCPUs (AMD EPYC).", "drawing of a cluster's random starts, 14 runs (73 to 78 atoms): 3 to 5 s each on 4 vCPUs (AMD EPYC, Intel Xeon).", "PBEsol relaxation of a clean slab, 2 runs (72 atoms): 11 to 157 s each on 16 vCPUs (AMD EPYC 9R45, Intel Xeon).", "rev-vdW-DF2 relaxation of a clean slab, 2 runs (72 atoms): 35 to 99 s each on 16 vCPUs (AMD EPYC, Intel Xeon).", "r²SCAN+rVV10 single point of a clean slab, with the search for lower states, in the DFT code (72 atoms): 220 s on 16 vCPUs (Intel Xeon).", "r²SCAN+rVV10 states of a free atom in the DFT code (1 atoms): 60 s on 8 vCPUs (AMD EPYC).", "r²SCAN+rVV10 relaxation of a bulk metal in the DFT code (2 atoms): 21 s on 8 vCPUs (AMD EPYC).", "r²SCAN+rVV10 single point of a clean slab, for its band edges, in the DFT code (72 atoms): 9 s on 32 vCPUs (AMD EPYC).", "PBEsol single point of a clean slab, with the search for lower states, in the DFT code (72 atoms): 57 s on 16 vCPUs (AMD EPYC).", "PBEsol states of a free atom in the DFT code (1 atoms): 14 s on 8 vCPUs (AMD EPYC).", "PBEsol relaxation of a bulk metal in the DFT code (2 atoms): 10 s on 8 vCPUs (AMD EPYC).", "rev-vdW-DF2 single point of a clean slab, with the search for lower states, in the DFT code (72 atoms): 156 s on 16 vCPUs (Intel Xeon).", "rev-vdW-DF2 states of a free atom in the DFT code (1 atoms): 30 s on 8 vCPUs (AMD EPYC).", "rev-vdW-DF2 relaxation of a bulk metal in the DFT code (2 atoms): 11 s on 8 vCPUs (AMD EPYC).", "HSE06+D3(BJ) single point of a clean slab, with the search for lower states, in the DFT code (72 atoms): 1,991 s on 32 vCPUs (AMD EPYC 9755).", "HSE06+D3(BJ) states of a free atom in the DFT code (1 atoms): 48 s on 8 vCPUs (AMD EPYC).", "HSE06+D3(BJ) single point of a clean slab, for its band edges, in the DFT code (72 atoms): 55 s on 32 vCPUs (AMD EPYC 9755)."]}